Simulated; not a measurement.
{"property": "local vibrational modes of a defect", "host": "silicon", "formula": "Si", "defect": "B on a site of Si paired with an interstitial Fe", "symbol": "B_Si–Fe_i", "charge": "0", "space_group_of_the_host": "Fd-3m", "series": ["Local modes of B on a site of Si paired with another defect, in silicon", "Local modes of B_Si–Fe_i in silicon, by charge", "Local modes of B_Si–Fe_i(0) across hosts"], "method": "Every value is calculated by DFT, and not measured, in the plane-wave PAW program VASP 6.6.1, and is in the meta-GGA r²SCAN unless it's under another method's name. The cell has 216 sites, on the lattice of r²SCAN in our DFT code, with one mean-value k-point, a cutoff of 500 eV and the PAW files B_GW, Fe_pv and Si. Each run began with a rough one in PBEsol. The form and spin that it starts from were the lowest at this charge in HSE06, in a search of many sites, shapes and spins in our DFT code, on an earlier build, in which this charge is stable for some Fermi levels. That leaves out states whose carrier spreads into the host's bands. Such a search misses a lower form in about 4% of cases. r²SCAN relaxed that start, and moved the light atom (B#1) by ±0.02 Å along three axes. The other force constants began as the perfect supercell's in r²SCAN, with guessed springs for new bonds. Those that a local mode needs were then calculated, by further moves along it, until at least 95% of it lay along calculated moves. That analysis is by our own code. To compare methods, r²SCAN, the screened hybrid HSE06 and the GGAs PBEsol and RPBE were each set to relax the defect in a cell of 64 sites with one k-point, and to move it there along the highest of those modes, up to three (only the highest of a degenerate set), allowing for a small change in their shape. All keep that one lattice. Each method's own would change its values. There is no dispersion term, spin–orbit coupling, temperature or zero-point expansion of the lattice.", "lab_check": "For modes of heavier atoms, r²SCAN passed a check against 45 measured lines in semiconductors, with none in an oxide. It found no mode for one. Its harmonic values of the rest were 2.0% off on average and 9% at worst, and its changes between defects in one host were 8% off, with the right sign in 269 of the 270 that were over 3%. HSE06 was about 2% off, and PBEsol and RPBE 3 to 4% too low. Over both H and heavier atoms, 45 isotope shifts were 4.6% off. Most of the measured lines were read in abstracts, reviews and tables, and no mode in a gap of the host's bands was among them.", "known_error": "In four defects in silicon, a 2×2×2 k-mesh changed the local modes in this cell by at most 1.3%. But it changed the two of H beside Pt by 6% and 25%, and H beside Ag didn't converge on it, so a defect with a deep level and a soft bond can be much further off. Harder PAW files at 950 eV changed 115 defects' modes by 0.5% on average and 7% at most. Moving every atom changed three defects' by at most 0.2%. A mode near a band's edge can count as local in one cell and not in another, and one can be missed if it's weakly localised, above all in a gap, or if it lies mostly on a displaced neighbour. Under 1,000 cm⁻¹ HSE06's values, which come from its forces, are now and then rough. ", "definitions": "A local mode here lies outside the perfect crystal's phonon bands (over 1% above their top, or in a gap and 2.5% clear of them), and has at least 30% of its kinetic energy on the light atoms and their neighbours. The defect's other atoms may have modes of their own, which are given apart, and only where they were calculated and lie over 2% above the bands. The point group is that of the atoms within about 3 Å of the defect, to 0.05 Å. Modes that it makes degenerate are given as one, at their mean, since the cell's shape and its k-points can split them, and can lower the point group too. Wavenumbers are harmonic unless they're called anharmonic, and are for each element's commonest isotope. Whether a mode shows in infrared absorption or Raman scattering isn't calculated. A light atom's force constants and own wavenumbers are with every other atom held, along its three principal axes, and aren't lines of a spectrum. Its quartiles are those of the wavenumbers among which its kinetic energy along that axis is shared once all atoms move. Inside the host's bands these are rough, since they rest mostly on the perfect crystal's force constants, and are no sharp lines. A small v is a vacancy.", "notes": ["The partly guessed force constants suggest a further mode above the host's bands, on the defect's other atoms. It wasn't calculated, and may be false."], "structure_in_r²SCAN": {"shape": "One B lies on a 4-fold site of Si, with 4 Si at 2.08 to 2.12 Å and 1 Fe at 2.23 Å. One Fe lies between the sites, with 1 B at 2.23 Å and 9 Si at 2.40 to 2.82 Å. Those two atoms are 2.23 Å apart.", "point_group": "C3v", "atoms_Å": {"B#1": "0.000 0.000 0.000", "Si#2": "1.196 -1.202 -1.197", "Si#3": "-1.209 1.203 -1.256", "Si#4": "1.257 1.204 1.209", "Si#5": "-1.207 -1.260 1.206", "Fe#6": "-1.288 1.285 1.290"}, "largest_force_left_eV/Å": 0.007}, "electrons_in_r²SCAN": {"net_spin_μB": 3, "moments_in_the_atoms'_spheres_μB": {"Fe#6": 2.48}, "least_gap_within_one_spin_at_the_k_point_eV": 0.79, "energies_of_other_net_spins_above_it_unrelaxed_with_64_sites_and_one_k_point_eV": {"1 μB": 0.59, "5 μB": 0.93}}, "top_of_the_host's_phonon_bands_in_r²SCAN": "519 cm⁻¹, from the force constants of a perfect cell of 216 sites.", "local_modes": [{"r²SCAN_wavenumber_cm⁻¹": 646, "degeneracy": 1, "lies": "24% above the host's phonon bands", "shares_of_its_kinetic_energy": {"B#1": 0.85, "Si#2": 0.11}, "moves_for_a_longest_of_1": {"B#1": "-0.57 0.59 0.57", "Si#2": "0.13 -0.13 -0.13", "Si#3": "0.04 -0.05 0.02", "Si#4": "-0.01 -0.04 -0.04", "Si#5": "0.04 0.01 -0.04"}, "changes_of_bonds_with_those_moves": {"B#1–Si#2": 1.22, "B#1–Si#3": -0.39, "B#1–Si#4": -0.38, "B#1–Si#5": -0.35, "B#1–Fe#6": -1.04}, "direction_of_B#1's_move": "1° from a ⟨111⟩ direction", "isotopes_in_r²SCAN": [{"change": "¹⁰B in place of ¹¹B at B#1", "wavenumber_cm⁻¹": 673, "shift_cm⁻¹": 26.9}, {"change": "³⁰Si in place of ²⁸Si at Si#2", "wavenumber_cm⁻¹": 643, "shift_cm⁻¹": -2.3}], "by_method_with_64_sites_and_one_k_point_cm⁻¹": {"r²SCAN": 642, "HSE06": 668, "PBEsol": 634, "RPBE": 639}, "methods'_range_as_%_of_their_mean": 5.2}, {"r²SCAN_wavenumber_cm⁻¹": 552, "degeneracy": 2, "split_in_this_cell_into_cm⁻¹": [553, 550], "lies": "6% above the host's phonon bands", "shares_of_its_kinetic_energy": {"B#1": 0.7, "Si#5": 0.08, "Si#3": 0.08, "Si#4": 0.08}, "isotopes_in_r²SCAN": [{"change": "¹⁰B in place of ¹¹B at B#1", "wavenumber_cm⁻¹": 571, "shift_cm⁻¹": 19.4}], "by_method_with_64_sites_and_one_k_point_cm⁻¹": {"r²SCAN": 549, "HSE06": 562, "PBEsol": 558, "RPBE": 551}, "methods'_range_as_%_of_their_mean": 2.3}], "light_atoms_in_r²SCAN": [{"atom": "B#1", "neighbours_Å": {"Si#2": 2.076, "Si#3": 2.118, "Si#4": 2.119, "Si#5": 2.12, "Fe#6": 2.23}, "principal_axes": [{"axis": "-0.57 0.59 0.57", "force_constant_eV/Å²": 14.8, "own_wavenumber_cm⁻¹": 606, "quartiles_cm⁻¹": [650, 650, 650]}, {"axis": "0.66 -0.09 0.75", "force_constant_eV/Å²": 10.1, "own_wavenumber_cm⁻¹": 498, "quartiles_cm⁻¹": [440, 550, 550]}, {"axis": "-0.49 -0.80 0.34", "force_constant_eV/Å²": 9.94, "own_wavenumber_cm⁻¹": 496, "quartiles_cm⁻¹": [440, 550, 550]}]}], "bonds_by_method_with_64_sites_and_one_k_point_Å": {"mean from B#1 to Si#2, Si#3, Si#4 and Si#5": {"r²SCAN": 2.116, "HSE06": 2.118, "PBEsol": 2.099, "RPBE": 2.109}}, "host_crystal": {"primitive_cell_Å": ["0.0000 2.7221 -2.7221", "-2.7221 -2.7221 0.0000", "0.0000 2.7221 2.7221"], "supercell_matrices": {"216 sites": [[-3, -6, -3], [-3, 0, 3], [-3, 0, -3]], "64 sites": [[-2, -4, -2], [-2, 0, 2], [-2, 0, -2]]}}, "run_times": ["r²SCAN relaxation, force constants and local modes, in VASP, in the main cell (217 atoms): 13,744 s on 32 vCPUs (Intel Xeon).", "r²SCAN relaxation and displacements, in VASP, in the small cell (65 atoms): 678 s on 16 vCPUs (AMD EPYC).", "HSE06 relaxation and displacements, in VASP, in the small cell (65 atoms): 3,174 s on 32 vCPUs (AMD EPYC).", "PBEsol relaxation and displacements, in VASP, in the small cell (65 atoms): 263 s on 16 vCPUs (AMD EPYC).", "RPBE relaxation and displacements, in VASP, in the small cell (65 atoms): 326 s on 16 vCPUs (AMD EPYC).", "r²SCAN single point at another spin, in VASP, in the small cell, 2 runs (65 atoms): 106 to 117 s each on 16 vCPUs (AMD EPYC)."]}